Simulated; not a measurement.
{"formula": "FrEuBr3", "space_group": "Cmcm", "property": "magnetic ground state among collinear orders", "method": {"name": "r²SCAN+rVV10", "program": "dft", "known_error": "On compounds whose moments are Eu's in our tests, it told rightly whether a magnet has a net moment or is an antiferromagnet in 40 of 65, gave a net moment to 25 of the 51 antiferromagnets, and gave moments to all 6 that have no magnetic order."}, "notes": ["The moments are spins alone, and a site's is that within a sphere whose radius is about 0.4 of its atom's shortest bond.", "The values with spin–orbit coupling rest on a further run, with no atom moved and the spins started along c. All the others leave it out.", "Nearly all the compounds of Fr from which the hull is built are copies of like elements' compounds, so a missing competing phase is likelier than usual.", "r²SCAN can make the volume of a compound of divalent Eu 5% too small.", "r²SCAN puts europium's filled 4f states too high, so the real gap may be much wider than r²SCAN's.", "With spin–orbit coupling a gap in r²SCAN+rVV10 is usually too narrow, so it needn't be nearer the real one than the gap without."], "caution": "Some of these results are doubtful; see the notes after them.", "structure": {"cell": {"a": 4.467, "b": 14.647, "c": 11.661}, "sites": [["Fr", "4c", 0, 0.252, 0.25], ["Eu", "4a", 0, 0, 0], ["Br", "4c", 0, 0.9545, 0.25], ["Br", "8f", 0, 0.3643, 0.5391]], "relaxed_in": "r²SCAN+rVV10", "starting_structure": "a guess, made by putting other elements into another crystal's structure, with its cell estimated from like compounds, by learned potentials and a fit to DFT's volumes"}, "values": {"magnetic_order": "ferromagnetic", "kind_of_order_is_decided_in_this_method": false, "net_moment_μB_per_formula_unit": 7.0, "magnetisation_T": 0.43, "site_moments_μB": {"Eu": 6.89}, "with_spin_orbit": {"sizes_of_spin_moments_μB": {"Eu": 6.86}, "net_spin_moment_μB_per_formula_unit": 6.98}, "without_it_on_the_same_k_points": {"sizes_of_spin_moments_μB": {"Eu": 6.89}, "net_spin_moment_μB_per_formula_unit": 7.0}, "list_of_orders": [{"order": "parallel spins", "energy_meV_per_magnetic_atom": 0}, {"order": "spins opposed in none of the Eu–Eu pairs at 4.47 Å, none at 5.83 Å and all at 7.66 Å", "energy_meV_per_magnetic_atom": 0.1}, {"order": "spins opposed in none of the Eu–Eu pairs at 4.47 Å, half at 5.83 Å and none at 7.66 Å", "energy_meV_per_magnetic_atom": 0.2}, {"order": "spins opposed in none of the Eu–Eu pairs at 4.47 Å, half at 5.83 Å and all at 7.66 Å", "energy_meV_per_magnetic_atom": 0.3}, {"order": "spins opposed in none of the Eu–Eu pairs at 4.47 Å, all at 5.83 Å and none at 7.66 Å", "energy_meV_per_magnetic_atom": 0.5}]}, "ground_state": {"method": "r²SCAN+rVV10", "program": "dft", "energy_above_hull_meV_per_atom": 12}, "notes_on_the_results": {"notes": ["By their coarse meshes of k-points, the list's energies can be several meV off.", "The lowest orders that were compared lie within 1 meV per magnetic atom of each other, so in this method the crystal would order only below about 10 K, if at all, unless other pairs of spins couple more strongly.", "The magnetic order is undecided, since the lowest states are too close to rank with confidence. One of them has opposed spins and no net moment, and the values are for another. The pairs that Br bridges at over 140° are Eu–Br–Eu at 5.83 Å (154°).", "This is the lowest state found from ten collinear starts. The list's distances and energies, per Eu, are from rougher runs with fewer k-points, on the structure relaxed from parallel spins. With the full k-points, and relaxed only where that promised a gain, the best other state lies 0.1 meV per Eu higher. The gap depends on the order: in r²SCAN+rVV10 and on the same k-points, another state, with opposed spins and no net moment, has a gap that is 0.08 eV wider. In the rougher runs, an opposed order at +2.8 meV per Eu has a gap in r²SCAN+rVV10 that is 0.19 eV wider than parallel spins'. The list leaves out further states, from +0.5 up."]}}